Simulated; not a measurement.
{"material": "I4/mcm Fe₂B(211) on C2/m As₂Te₃(201)", "family": "metals on semiconductors and insulators", "design": {"substrate": "As2Te3", "film": "Fe2B", "fit": 1}, "method": "One abrupt interface between two stoichiometric slabs in vacuum, at 0 K, with the film strained to the substrate. Indices are on the axes of each space group's standard setting. Each crystal was relaxed beforehand in r²SCAN+rVV10 in VASP. The learned potential PET-MAD ranked its faces and endings, and with D3 chose the arrangement, and but for magnetic metals and some other magnets set the film's thinning and inner displacements and each slab's far face, which DFT holds as they are. r²SCAN+rVV10 in our DFT code (PAW, 480 eV, dipole correction) relaxed up to 6 Å on each side of the interface, and the same atoms of each slab alone, for up to three pairs of endings. The values are those of the pair with the highest work of separation less the cost of its two cuts, which is the potential's less what the bare slabs gain in DFT. Band edges are those of the unstrained bulk crystals in HSE06, plus any spin–orbit shift from r²SCAN in VASP, lined up by the atoms' potentials in each slab's middle, and followed to the interface along any field there.", "check_against_measurements": {"summary": "The barriers were compared with published measurements on 249 pairs, whatever face was measured and with a pair's two barriers related by its measured gap, and were 0.45 eV off for electrons and 0.53 for holes (root mean square), with the largest misses on wide gaps. Their differences between two substrates under one metal beat predicting none, though for electrons only narrowly without the gaps of over 5 eV, but those between two metals on one substrate didn't: they were 0.44 eV off against 0.38, though 70% of those measured at 0.2 eV or more had the right sign. The works were compared with those of 62 pairs, mostly from liquid drops on ceramics or glass and then raised by 28% (the median by which the solid metals' calculated surface energies exceed their liquids' measured surface tensions), and were 0.76 J/m² too high on average, most of all on nitrides, SiC and diamond, and their differences were worse than predicting none (1.04 against 0.54 J/m²). The dipole is unchecked. Where two metals' barriers were calculated to differ by 0.65 eV or more, the measured difference was typically a third of that, so a ranking of metals is the calculation's, and may not hold in real contacts. The 25 electron barriers that were calculated at 0.6 eV or less, with 1.5 eV or more for holes, were 0.5 eV too low on average. About a fifth of the library was added after this comparison: most of its magnets, ordered alloys and semimetals, every crystal of over 24 atoms, and those with Pr, Nd or a noble gas. Eleven electron barriers with those metals, seven of them Cr's, were then 0.77 eV off, or 0.43 without Cr on BN, which was 2.2 eV too low. Three more were stopped unfinished.", "properties": {"electron barrier": {"bar": "missed, with an error in a change of substrate of 0.63 eV, against a bar of 0.40 and 1.31 for predicting no change", "least_change_taken_as_resolved": "0.65 eV"}, "hole barrier": {"bar": "missed, with an error in a change of substrate of 0.80 eV, against a bar of 0.40 and 1.71 for predicting no change", "least_change_taken_as_resolved": "0.8 eV"}}, "failed": {"a barrier's change between two metals on one substrate": "an error of 0.44 eV, against a bar of 0.40 and 0.38 for predicting no change", "work of separation": "an error in a change of 1.04 J/m², against a bar of 0.45 and 0.54 for predicting no change"}}, "known_limit": "Against measurements of liquid metals on crystals with a gap, this method's works of separation did worse than predicting no change. They are those of ideal, clean faces, and can be many times the measured ones, above all on diamond, SiC and nitrides. Our DFT code often warns that a k-mesh, which is shifted off Γ, lacks the crystal's symmetry. For 107 bulk crystals with that warning, the HSE06 gaps were within 0.1 eV of VASP's. Its effect on the slabs is untested.", "warnings": ["Spin–orbit coupling may close or invert As₂Te₃'s gap, which these edges don't allow for, so they may be out by a few tenths of an eV.", "Nothing tests how far the two crystals would react in time, or whether this interface could be grown. Other faces, endings or oxygen contents can give very different values."], "caution": "Some of these results are doubtful; see the notes after them.", "substrate": {"formula": "As2Te3", "space_group": "C2/m", "lattice_lengths_A": [14.653, 4.022, 10.022], "face": "(201)", "cells_in_the_ending": 1, "outer_planes_before_relaxing": "Te, Te at 0.6 Å, AsTe at 1.3 Å, As at 1.9 Å", "on_the_relaxed_bare_face": "each element's outermost atom lies at a depth of 0.0 Å for Te and 1.4 Å for As", "hse06_gap_eV": 0.67, "r2scan_rvv10_gap_without_spin_orbit_coupling_eV": 0.57, "spin_orbit_coupling_included": true, "bare_ionisation_energy_eV": 4.99, "bare_electron_affinity_eV": 4.32}, "film": {"formula": "Fe2B", "space_group": "I4/mcm", "lattice_lengths_A": [5.081, 5.081, 4.226], "face": "(211)", "cells_in_the_ending": 1, "outer_planes_before_relaxing": "FeB, Fe₂ at 0.5 Å, FeB at 0.9 Å, FeB at 2.1 Å", "on_the_relaxed_bare_face": "each element's outermost atom lies at a depth of 0.0 Å for B and 0.0 Å for Fe", "note": "The lattice lengths are the unstrained crystal's, and the bare levels the strained film's.", "bare_work_function_eV": 4.74}, "fit": "2 cells of Fe₂B(211) on 1 of As₂Te₃(201), with [1-1-1] along [010], in 51.8 Å² and 112 atoms; the film is strained by −1.3% and −3.7% in the plane and +2.8% along its normal", "values": {"electron_barrier_eV": 0.19, "hole_barrier_eV": 0.47, "work_of_separation_J_per_m2": 1.63, "shortest_distance_across_A": 2.1, "interface_dipole_eV": 0.23}, "standard_errors": {}, "definitions": {"electron_barrier_eV": "The substrate's conduction edge less the Fermi level.", "hole_barrier_eV": "The Fermi level less the substrate's valence edge.", "work_of_separation_J_per_m2": "The energy to part the interface into two relaxed slabs, with the film still strained.", "shortest_distance_across_A": "The shortest distance between an atom of the substrate and one of the film.", "interface_dipole_eV": "How far joining raises the film's levels against the substrate's, from where a common vacuum level puts them."}, "search": ["the learned potential PET-MAD, with D3's dispersion, relaxed 32 placings, and has a work of separation of 2.96 J/m² for this one", "As₂Te₃ ends, before relaxing and in one cell of its face, in Te, Te at 0.6 Å, AsTe at 1.3 Å, As at 1.9 Å", "Fe₂B ends, before relaxing and in one cell of its face, in FeB, Fe₂ at 0.5 Å, FeB at 0.9 Å, FeB at 2.1 Å", "the potential has no spin, and was given Cr in place of Fe", "in the search, ferromagnetic Fe₂B kept its bulk's structure throughout"], "other_endings": [], "bonding": "shortest distance across 2.10 Å (B–As, the film's atom first); contacts within 1.17 times their covalent radii and 0.7 Å of both atoms' shortest: B–As 1.9 per nm² at 2.10 Å, B–Te 5.8 per nm² at 2.36–2.50 Å, Fe–As 7.7 per nm² at 2.42–2.63 Å, Fe–Te 19.3 per nm² at 2.54–2.86 Å", "structure": {"cell_A": [[4.022, 0.0, 0.0], [-2.011, 12.884, 0.0], [0.0, 0.0, 48.0]], "symbols": "Te Te As Te As As Te As Te Te Te Te As Te As As Te As Te Te Te Te As Te As As Te As Te Te Te Te As Te As As Te As Te Te B Fe Fe Fe Fe B B Fe Fe Fe Fe B B Fe Fe Fe Fe B B Fe Fe Fe Fe B B Fe Fe Fe Fe B B Fe Fe Fe Fe B B Fe Fe Fe Fe B B Fe Fe Fe Fe B B Fe Fe Fe Fe B B Fe Fe Fe Fe B B Fe Fe Fe Fe B B Fe Fe Fe Fe B", "substrate_atoms": 40, "positions_from_the_learned_potential_A": [[0.01, 0.71, 6.76], [2.02, 4.1, 7.32], [2.02, 11.34, 8.07], [-0.01, 7.73, 8.02], [2.01, 1.7, 8.61], [-0.0, 4.84, 9.2], [0.01, 11.75, 9.81], [2.01, 8.13, 9.8], [0.01, 2.46, 10.5], [2.02, 5.83, 11.09], [-0.0, 9.05, 12.41], [2.01, 12.42, 13.05], [-0.0, 6.72, 13.65], [2.01, 3.05, 13.79], [2.01, 9.98, 14.33], [2.01, 0.27, 14.9], [2.01, 7.2, 15.44], [0.0, 3.53, 15.59], [-0.0, 10.71, 16.18], [-0.0, 1.2, 16.82], [2.01, 4.43, 18.09], [-0.0, 7.8, 18.73], [2.01, 2.1, 19.33], [2.01, 11.31, 19.48], [0.0, 5.35, 20.01], [2.01, 8.53, 20.58], [0.0, 2.57, 21.12], [0.0, 11.79, 21.27], [2.01, 6.09, 21.86], [-0.0, 9.45, 22.5], [2.01, 12.09, 24.42], [2.05, 2.76, 24.27], [0.58, 8.84, 26.3], [2.58, 7.27, 25.56], [2.0, 0.42, 25.69], [0.07, 4.0, 25.43], [-1.32, 11.06, 28.29], [0.71, 8.08, 28.76], [-0.25, 1.63, 28.46], [1.74, 4.67, 28.3], [1.78, 12.35, 41.24], [-0.24, 9.38, 41.07], [-0.24, 12.02, 40.72], [0.77, 1.29, 40.72], [1.77, 10.38, 40.38], [2.77, 0.96, 40.21], [-1.26, 8.9, 39.18], [1.76, 12.37, 39.01], [-0.26, 2.14, 38.67], [-0.26, 10.73, 38.66], [1.75, 0.49, 38.32], [1.75, 10.4, 38.15], [0.74, 11.9, 37.12], [-1.28, 8.93, 36.95], [-1.28, 11.58, 36.61], [3.75, 0.84, 36.61], [0.73, 9.93, 36.27], [1.73, 0.52, 36.1], [0.72, 2.02, 35.07], [0.72, 11.93, 34.9], [2.73, 1.69, 34.56], [-1.3, 10.28, 34.55], [0.72, 0.05, 34.21], [0.71, 9.96, 34.04], [-0.3, 11.46, 33.01], [0.7, 2.04, 32.84], [1.7, 11.13, 32.5], [2.71, 0.39, 32.49], [-0.31, 9.49, 32.15], [0.69, 0.07, 31.98], [3.7, 1.57, 30.95], [-0.32, 11.48, 30.78], [1.69, 1.25, 30.44], [1.69, 9.83, 30.44], [1.69, 12.48, 30.1], [-0.33, 9.51, 29.93], [0.77, 5.91, 41.24], [2.78, 2.93, 41.07], [2.78, 5.58, 40.72], [1.77, 7.73, 40.72], [0.77, 3.93, 40.38], [-0.24, 7.4, 40.21], [1.76, 2.46, 39.18], [0.75, 5.93, 39.01], [0.75, 8.58, 38.67], [2.76, 4.28, 38.66], [2.76, 6.93, 38.32], [0.75, 3.96, 38.15], [-0.27, 5.46, 37.12], [1.74, 2.49, 36.95], [1.74, 5.14, 36.61], [0.73, 7.28, 36.61], [-0.27, 3.49, 36.27], [2.74, 6.96, 36.1], [1.73, 8.46, 35.07], [-0.29, 5.49, 34.9], [-0.29, 8.14, 34.56], [1.72, 3.84, 34.55], [1.72, 6.49, 34.21], [-0.29, 3.52, 34.04], [2.71, 5.01, 33.01], [1.7, 8.48, 32.84], [0.7, 4.69, 32.5], [-0.31, 6.84, 32.49], [2.71, 3.04, 32.15], [1.7, 6.51, 31.98], [0.69, 8.01, 30.95], [2.69, 5.04, 30.78], [2.69, 7.69, 30.44], [0.68, 3.39, 30.44], [0.68, 6.04, 30.1], [2.69, 3.07, 29.93]], "relaxed_positions_A": [[0.01, 0.71, 6.76], [2.02, 4.1, 7.32], [2.02, 11.34, 8.07], [-0.01, 7.73, 8.02], [2.01, 1.7, 8.61], [-0.0, 4.84, 9.2], [0.01, 11.75, 9.81], [2.01, 8.13, 9.8], [0.01, 2.46, 10.5], [2.02, 5.83, 11.09], [0.0, 9.05, 12.41], [2.01, 12.42, 13.05], [0.0, 6.72, 13.65], [2.01, 3.05, 13.79], [2.01, 9.98, 14.33], [2.01, 0.27, 14.9], [2.01, 7.2, 15.44], [0.0, 3.53, 15.59], [0.0, 10.71, 16.18], [0.0, 1.2, 16.82], [2.01, 4.43, 18.09], [0.0, 7.8, 18.73], [2.01, 2.1, 19.33], [2.01, 11.31, 19.48], [0.0, 5.35, 20.01], [2.01, 8.53, 20.58], [0.0, 2.57, 21.12], [0.0, 11.79, 21.27], [2.01, 6.09, 21.86], [0.0, 9.45, 22.5], [1.99, 12.06, 24.42], [2.04, 2.81, 24.32], [0.59, 8.87, 26.29], [2.62, 7.25, 25.56], [1.99, 0.44, 25.72], [0.07, 4.03, 25.61], [-1.24, 11.08, 28.3], [0.71, 8.13, 28.76], [-0.25, 1.65, 28.43], [1.84, 4.72, 28.31], [1.76, 12.33, 41.18], [-0.25, 9.36, 41.01], [-0.25, 12.01, 40.67], [0.75, 1.27, 40.67], [1.76, 10.36, 40.33], [2.76, 0.95, 40.16], [-1.27, 8.89, 39.13], [1.74, 12.36, 38.96], [-0.27, 2.12, 38.62], [-0.27, 10.71, 38.61], [1.74, 0.47, 38.27], [1.74, 10.39, 38.1], [0.72, 11.88, 37.07], [-1.29, 8.91, 36.9], [-1.29, 11.56, 36.56], [3.73, 0.82, 36.56], [0.72, 9.91, 36.21], [1.72, 0.5, 36.04], [0.7, 2.0, 35.02], [0.71, 11.91, 34.87], [2.72, 1.67, 34.52], [-1.32, 10.27, 34.52], [0.7, 0.03, 34.17], [0.68, 9.96, 34.0], [-0.3, 11.43, 33.02], [0.72, 2.05, 32.85], [1.7, 11.12, 32.45], [2.68, 0.38, 32.5], [-0.32, 9.47, 32.13], [0.68, 0.08, 31.98], [3.74, 1.54, 31.09], [-0.31, 11.47, 30.81], [1.72, 1.2, 30.37], [1.67, 9.84, 30.39], [1.69, 12.56, 30.1], [-0.33, 9.51, 29.94], [0.76, 5.89, 41.18], [2.76, 2.92, 41.01], [2.76, 5.57, 40.67], [1.76, 7.71, 40.67], [0.75, 3.92, 40.33], [-0.26, 7.39, 40.16], [1.74, 2.44, 39.13], [0.73, 5.91, 38.96], [0.73, 8.56, 38.62], [2.74, 4.27, 38.61], [2.74, 6.92, 38.27], [0.73, 3.94, 38.1], [-0.28, 5.44, 37.07], [1.72, 2.47, 36.9], [1.72, 5.12, 36.56], [0.72, 7.26, 36.56], [-0.29, 3.47, 36.21], [2.72, 6.94, 36.04], [1.71, 8.44, 35.02], [-0.29, 5.47, 34.87], [-0.3, 8.11, 34.52], [1.69, 3.83, 34.52], [1.7, 6.47, 34.17], [-0.32, 3.51, 33.99], [2.72, 4.97, 33.02], [1.73, 8.49, 32.86], [0.7, 4.66, 32.45], [-0.34, 6.81, 32.51], [2.69, 3.02, 32.13], [1.67, 6.52, 31.97], [0.72, 7.96, 31.13], [2.71, 5.03, 30.82], [2.71, 7.65, 30.38], [0.68, 3.41, 30.35], [0.67, 6.11, 30.08], [2.69, 3.07, 29.97]], "largest_force_eV_per_A": 0.069}, "notes_on_the_results": {"warnings": ["The joined cell has rearranged, moving an atom of As in As₂Te₃ by 2.4 Å, and another search could end elsewhere.", "The crystals have begun to react or mix, and the values include that. These atoms have lost at least half of their shortest bonds to their own crystal, and are bonded to the other: 3 Te of As₂Te₃ (from As to B) and 1 As of As₂Te₃ (from Te to B)."]}, "run_times": ["structure search with the learned potential PET-MAD and D3 (112 atoms): 220 s on 16 vCPUs (Intel Xeon).", "r²SCAN+rVV10 potentials and edges of a bulk crystal in our DFT code (10 atoms): 6 s on 16 vCPUs (AMD EPYC).", "HSE06 band edges of a bulk crystal in our DFT code (10 atoms): 19 s on 16 vCPUs (AMD EPYC).", "r²SCAN+rVV10 relaxation of a slab in our DFT code, 3 runs (40 to 112 atoms): 111 to 1,773 s each on 16 vCPUs (Intel Xeon).", "r²SCAN+rVV10 single point of a slab in our DFT code (112 atoms): 567 s on 60 vCPUs (Intel Xeon).", "r²SCAN+rVV10 single point of a slab in our DFT code, 2 runs (40 to 72 atoms): 116 to 402 s each on 16 vCPUs (Intel Xeon)."]}